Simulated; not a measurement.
{"title": "Diffusion of Ir through CsCl-type RuSi, as an interstitial", "series": ["Guests in CsCl-type RuSi, between the sites", "Ir in silicides, between the sites"], "method": "Plane-wave PAW DFT in our DFT code, in a neutral periodic cell of the ideal crystal, of fixed size, at 0 K, with no zero-point energy or spin–orbit coupling. The learned potential PET-OMat-S 1.0 proposed starting structures, and gives none of the values. r²SCAN relaxed them with quicker settings: a 2×2×2 k-mesh, a smearing of 0.2 eV, coarser grids, larger cores for a host's late metals, and plane waves that fade out around 390 eV. r²SCAN's energies are single points at those structures, on a 6×6×6 mesh (interpolated from a coarser one) with that cutoff at 570 eV and a search for lower electronic and magnetic states, and are extrapolated from a smearing of 0.1 eV to none. PBEsol, RPBE and optB86b-vdW gave single points on the coarse mesh, with spin only where r²SCAN has moments and with those structures stretched to each one's own lattice, and take r²SCAN's correction for the mesh.", "search": "The potential found 13 forms and tried 72 paths between them. r²SCAN then made 20 relaxations, screened the saddles that could matter by single points, and made 10 climbing-image elastic bands, from bent starts. No saddle's vibrations were calculated. The search lets the guest push out a host atom that stays near, but adds no other defect to the ideal crystal. This is diffusion through the perfect lattice, while in a real film grain boundaries are often much faster.", "definitions": "The migration barrier is the highest saddle of the lowest path found on which the guest can travel without end, over the defect's lowest form. The highest saddle over the guest's own element is the solution energy plus the barrier. The guest comes from face-centred cubic Ir. A relaxation volume is by how much the defect would swell a free crystal, and directions are on the conventional cell's three axes.", "known_errors": "Interstitials' barriers in compounds haven't been checked against measurements. In tests, a final mesh 1.6 times as dense moved 9 barriers by 0.01 eV on average (0.4% of their size, and 0.03 eV at most), and 21 vacancies' formation energies by 0.03 eV on average (1.4% of their size, and 0.13 eV at most). Cells of twice the size moved 14 barriers by 0.09 eV on average (3.0% of their size, and 0.39 eV at most), and 12 vacancies' formation energies by 0.07 eV on average (2.3% of their size, and 0.29 eV at most). VASP in our DFT code's place moved 7 barriers by 0.01 eV on average (0.3% of their size, and 0.02 eV at most), and 4 vacancies' formation energies by 0.01 eV on average (0.3% of their size, and 0.02 eV at most). The search can miss a lower path or form. Of 53 routes that a test searched again, twice as hard and with other potentials, 4 ended with a saddle or a resting form over 0.1 eV lower, and 2 with one that much higher, by up to 23% of the barrier. ", "host": {"name": "CsCl-type RuSi", "structure": "CsCl type", "space_group": "Pm-3m (221)", "r²SCAN lattice constants, Å": [2.914, 2.914, 2.914], "r²SCAN bulk modulus, GPa": 279, "supercell": "108 sites, at least 12.36 Å from their images", "formation energy, eV per atom": {"r²SCAN": -0.65, "PBEsol": -0.71, "RPBE": -0.6, "optB86b-vdW": -0.59}, "r²SCAN mean Bader charges, e": {"Ru": -0.78, "Si": 0.78}, "r²SCAN chemical potentials, in eV from the pure elements'": {"Si-rich": {"Ru": -1.3, "Si": 0.0}}}, "values": {"migration barrier, eV": {"r²SCAN": 0.69, "PBEsol": 0.63, "RPBE": 0.57, "optB86b-vdW": 0.56}, "solution energy, eV": {"r²SCAN": 7.63, "PBEsol": 7.59, "RPBE": 6.88, "optB86b-vdW": 7.1}, "highest saddle over the guest's own element, eV": {"r²SCAN": 8.32, "PBEsol": 8.22, "RPBE": 7.46, "optB86b-vdW": 7.67}, "directions": "That barrier is for travel in all three dimensions.", "with the guest never resting on a host atom's site": {"lowest such form over the lowest of all, eV": {"r²SCAN": 0.01, "PBEsol": 0.0, "RPBE": 0.0, "optB86b-vdW": 0.0}, "migration barrier from that form, eV": {"r²SCAN": 0.69, "PBEsol": 0.67, "RPBE": 0.6, "optB86b-vdW": 0.6}}, "agreement": "r²SCAN, PBEsol, RPBE and optB86b-vdW put the migration barrier from 0.56 to 0.69 eV, a spread of 19% of r²SCAN's value."}, "rates": {"about": "Each is log₁₀ of a rate in s⁻¹, as ν exp(−E/kT) with that functional's energy. ν is 4.4 THz, the frequency in a sine-shaped well of the limiting hop's r²SCAN height, length and mass. That leaves out the entropy and the number of equivalent hops, which can add two or more decades, and an error of 0.1 eV is 0.75 decades at 400 °C.", "one interstitial's passages over the highest saddle": {"100 °C": {"r²SCAN": 3.4, "PBEsol": 4.2, "RPBE": 4.9, "optB86b-vdW": 5.1}, "400 °C": {"r²SCAN": 7.5, "PBEsol": 7.9, "RPBE": 8.4, "optB86b-vdW": 8.4}, "800 °C": {"r²SCAN": 9.4, "PBEsol": 9.7, "RPBE": 10.0, "optB86b-vdW": 10.0}}}, "the lowest form, in r²SCAN": {"form": "The guest is on a site of Ru, 0.27 Å from its centre. Empty or shared site: Ru (3.2 Å from the guest). An atom of Ru (2.5 Å from the guest) lies off the sites, 2.17 Å from an atom of Si. An atom of Ru (4.0 Å from the guest) lies off the sites, 2.17 Å from an atom of Si.", "guest's nearest atoms' distances, Å": {"Si": [2.39, 2.39, 2.49, 2.49, 2.61, 2.62, 2.98, 2.98], "Ru": [2.53, 2.75, 2.86, 2.93, 2.93, 3.0]}, "guest's Bader charge, e": -1.5, "guest's Bader volume, Å³": 17.7, "guest's moment, μB": 0.0, "relaxation volume, Å³": 29.1, "atoms around the guest (x y z from it, Å)": "Si 1.48 1.39 -1.26; Si -1.48 1.39 -1.26; Si -1.47 -1.56 -1.26; Si 1.47 -1.56 -1.26; Ru 0.00 -0.88 2.37; Si -1.39 1.35 1.75; Si 1.39 1.35 1.75; Ru 0.00 -0.12 -2.75; Ru 0.00 2.85 0.20; Ru -2.92 -0.09 0.21; Ru 2.92 -0.10 0.21; Si 1.85 -1.72 1.60; Si -1.85 -1.71 1.60; Ru 0.00 -2.99 0.27"}, "the highest saddle, in r²SCAN": {"on a hop in which": "an atom of Ru moves 1.33 Å", "that atom's nearest atoms' distances, Å": {"Si": [2.12, 2.12, 2.63, 2.63], "Ru": [2.27, 2.29, 2.74]}, "guest's nearest atoms' distances, Å": {"Si": [2.46, 2.46, 2.46, 2.47, 2.6, 2.6, 2.78, 2.78], "Ru": [2.68, 2.79, 2.9, 2.9, 2.9, 2.91]}, "guest's Bader charge, e": -1.39, "guest's Bader volume, Å³": 17.4, "guest's moment, μB": 0.0, "relaxation volume, Å³": 30.3, "atoms around the guest (x y z from it, Å)": "Si -1.47 -1.47 -1.32; Si 1.47 -1.47 -1.32; Si 1.45 1.49 -1.33; Si -1.45 1.49 -1.33; Si -1.40 1.49 1.61; Si 1.40 1.49 1.61; Ru 0.00 -0.45 2.65; Si -1.64 -1.59 1.58; Si 1.64 -1.59 1.58; Ru 0.00 0.01 -2.79; Ru -2.90 0.01 0.18; Ru 2.90 0.01 0.18; Ru 0.00 -2.90 0.20; Ru 0.00 2.91 0.01"}, "path": {"about": "Energies here are r²SCAN's with the quicker settings, over form A, which is the lowest with the final ones. These hops can be repeated without end, and each round advances the guest by 2.91 Å along [0 0 1] on average.", "forms": {"A": {"energy, eV": 0.0, "form": "The guest is on a site of Ru, 0.27 Å from its centre. Empty or shared site: Ru (3.2 Å from the guest). An atom of Ru (2.5 Å from the guest) lies off the sites, 2.17 Å from an atom of Si. An atom of Ru (4.0 Å from the guest) lies off the sites, 2.17 Å from an atom of Si."}, "B": {"energy, eV": 0.12, "form": "The guest is on a site of Ru, 0.07 Å from its centre. Empty or shared site: Ru (4.2 Å from the guest). An atom of Ru (4.3 Å from the guest) lies off the sites, 2.17 Å from an atom of Si. An atom of Ru (4.3 Å from the guest) lies off the sites, 2.17 Å from an atom of Si."}, "C": {"energy, eV": 0.11, "form": "The guest lies off the sites, 1.16 Å from the nearest. Empty or shared site: Ru (1.2 Å from the guest). An atom of Ru (2.2 Å from the guest) lies off the sites, 2.17 Å from an atom of Si."}}, "hops": [{"from": "A", "to": "B", "in which": "an atom of Ru moves 1.33 Å", "top, eV": 0.71}, {"from": "B", "to": "A", "in which": "an atom of Ru moves 1.33 Å", "top, eV": 0.71}, {"from": "A", "to": "C", "in which": "an atom of Ru moves 1.35 Å", "top, eV": 0.67}, {"from": "C", "to": "C", "in which": "the guest moves 1.28 Å", "top, eV": 0.66}, {"from": "C", "to": "A", "in which": "an atom of Ru moves 1.35 Å", "top, eV": 0.67}]}, "run_times": ["r²SCAN relaxation of the perfect supercell, in our DFT code (108 atoms): 90 s on 16 vCPUs (Intel Xeon).", "r²SCAN single points at the full cutoff, on the fine mesh with a search for lower electronic states, and on the coarse mesh, in our DFT code, 7 runs (108 to 109 atoms): 49 to 59 s each on one H100.", "single points in PBEsol, RPBE, optB86b-vdW, in our DFT code, 2 runs (108 to 109 atoms): 10 to 35 s each on one H100.", "relaxations of a reference crystal or molecule in each functional, in our DFT code, 8 runs (1 to 8 atoms): 6 to 31 s each on 8 vCPUs (AMD EPYC, AMD EPYC 9755).", "a search for forms and paths with the learned potential PET-OMat-S 1.0, which only proposes structures (109 atoms): 1,005 s on 8 vCPUs (AMD EPYC).", "a stretch of the search for the lowest path, which is many r²SCAN relaxations and elastic bands, in our DFT code (109 atoms): 189 s on one H100."]}